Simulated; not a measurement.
{"property": "how strain changes a point defect's energies", "host": "monoclinic HfO2", "formula": "HfO2", "defect": "Au on a site of Hf", "symbol": "Au_Hf", "method": "Plane-wave PAW DFT, in a supercell of 144 sites with one k-point away from Γ, Gaussian smearing of 0.01 eV and no symmetry, at 0 K and without vibrations, dispersion or spin–orbit coupling. Each charge starts from its own lowest site, structure and spin, which a search of many sites, rebonded shapes and random moves had found in r²SCAN and HSE06, without strain. HSE06 relaxed the atoms to 0.005 eV/Å without strain, and to 0.01 at each strain of the series. DD-r²SCAN, r²SCAN and HSEsol each moved the atoms again, without strain. Each method has its own lattice and elastic constants, and its cutoff's middle is 510 eV in HSE06, 570 eV in DD-r²SCAN, 570 eV in r²SCAN and 570 eV in HSEsol. DD-r²SCAN is a dielectric-dependent global hybrid on r²SCAN, whose 22.0% of exact exchange is the inverse of r²SCAN's optical permittivity. Each relaxed cell was searched for lower electronic states, with an open shell's net spin held. A strained one starts from the unstrained structure and magnetic order, so another form may come lower under strain. Dipoles come from the stress less the perfect supercell's, averaged over the defect's own symmetry. Charged formation energies have Kumagai and Oba's correction, with r²SCAN's static permittivity and its slope in the strain. Their dipoles take the band edge's own slope, in place of the program's estimated offset.", "known_error": "Against measurements, and as a share of their mean size, HSE06 missed the volumes of 12 dopants in Si, Ge, GaAs and diamond by 20% on average, the pressure shifts of 16 levels in Si, Ge, GaAs and InP by 19%, and the traceless dipoles of 6 defects in Si and diamond by 26%, with every clear sign right. Most of those levels' shifts are largely the band's own. No other host was checked, and so no oxide or nitride.", "definitions": "Strain and stress are positive in tension. The conventional cell's a lies along x and its b in the plane of x and y, and tensors are listed as xx, yy, zz, yz, xz and xy. The elastic dipole is minus the formation energy's slope in the strain, with the atoms' chemical potentials fixed. The relaxation volume is that energy's slope in the pressure, where 1 Å³ is 6.24 meV/GPa. It's the crystal's change of volume at a fixed number of sites. An atom's listed neighbours are only its nearest, and may leave out bonds that are over about a tenth longer. A charged defect's values depend on where its electrons go, and have the Fermi level tied to the valence band's top unless they name the conduction band. Where a strain splits either edge, dipoles and slopes take its mean, while the series takes the highest valence state and the lowest conduction one. Under biaxial strain the crystal is a film on the named plane with a free face, and under uniaxial stress a bar along the named direction with free sides, both by linear elasticity. The values hold only for the printed form and its copies under the host's symmetry. Any form on an unlike site or along an unlike bond wasn't strained, though it can lie close in energy and have slopes of the other sign.", "notes": ["By the search it can also take the charge -5, -3 and -2, at which it wasn't strained.", "All the methods share a supercell and k-point that needn't have the host's symmetry. Where an unpaired electron has nearly equal orbitals to choose from, that can pick one or turn the dipole.", "r²SCAN has no value for the charge +2, since a carrier spread over the supercell."], "host_crystal": {"space_group": "P2_1/c", "a_b_c_Å": {"HSE06": [5.127, 5.174, 5.302], "DD-r²SCAN": [5.102, 5.164, 5.274], "r²SCAN": [5.113, 5.182, 5.295], "HSEsol": [5.083, 5.153, 5.247]}, "β_in_HSE06_degrees": 99.6, "volume_per_atom_Å3": {"HSE06": 11.56, "DD-r²SCAN": 11.42, "r²SCAN": 11.53, "HSEsol": 11.3}, "bulk_modulus_GPa": {"HSE06": 209, "DD-r²SCAN": 202, "r²SCAN": 195, "HSEsol": 197}, "elastic_constants_in_HSE06_GPa": {"C11": 358, "C12": 180, "C13": 107, "C15": 45, "C22": 421, "C23": 174, "C25": -9, "C33": 305, "C35": 2, "C44": 97, "C46": -11, "C55": 101, "C66": 141}, "band_gap_eV": {"HSE06": 5.72, "DD-r²SCAN": 6.59, "r²SCAN": 4.59, "HSEsol": 5.64}, "gap_under_pressure_meV_per_GPa": {"HSE06": 0.4, "DD-r²SCAN": 7.8, "r²SCAN": 5.4, "HSEsol": 11.3}, "dipole_to_add_per_unit_charge_for_the_conduction_band_in_HSE06_eV": [0.9, 1.7, -2.1, 0.0, -2.7, 0.0]}, "states": [{"charge": 2, "net_spin_μB": 1, "structure_in_HSE06": {"point_group_within_0.04_Å": "1", "in_words": "One Au has 6 O at 1.95 to 2.06 Å, and lies 0.28 Å from a site of Hf, which in the perfect crystal has 7 neighbours at a mean 2.15 Å. The host's other largest moves are O by 0.36 Å and O by 0.30 Å. The largest moments, in μB, are 0.73 on O.", "nearest_atoms_Å": ["Au 0.00 0.00 0.00", "O 1.70 0.96 0.04", "O 0.71 -0.80 1.63", "O -1.06 1.41 0.95", "O 0.94 -1.49 -0.96", "O -1.58 -1.15 0.58", "O -0.76 1.08 -1.59", "O -1.44 -1.32 -2.10"]}, "Bader_charges_and_volumes_in_HSE06": "Au +1.78 e and 11.9 Å³; the perfect host's Hf +2.77 e and 9.8 Å³; the perfect host's O -1.39 e and 12.5 Å³", "elastic_dipole_eV": {"HSE06": [-3.4, 1.3, 6.1, -2.0, 3.7, 5.0], "DD-r²SCAN": [-4.6, 1.3, 3.8, -2.1, 4.0, 5.2], "HSEsol": [-6.1, 0.7, 1.6, -2.0, 4.5, 4.7]}, "relaxation_volume_Å3": {"HSE06": 0.8, "DD-r²SCAN": -0.7, "HSEsol": -2.4}, "relaxation_volume_with_the_Fermi_level_at_the_conduction_band_Å3": {"HSE06": 0.9, "DD-r²SCAN": 1.8, "HSEsol": 1.2}, "slopes_of_the_formation_energy": {"meV_per_%_of_biaxial_strain": {"(0 0 1)": {"HSE06": 90, "DD-r²SCAN": 80, "HSEsol": 81}}, "meV_per_%_of_strain_under_uniaxial_stress": {"[1 0 0]": {"HSE06": 65, "DD-r²SCAN": 74, "HSEsol": 88}}}}, {"charge": 1, "net_spin_μB": 0, "structure_in_HSE06": {"point_group_within_0.1_Å": "1", "in_words": "One Au has 6 O at 1.95 to 2.08 Å, and lies 0.28 Å from a site of Hf, which in the perfect crystal has 7 neighbours at a mean 2.15 Å. The host's other largest moves are O by 0.33 Å.", "nearest_atoms_Å": ["Au 0.00 0.00 0.00", "O 1.70 0.96 0.05", "O 0.71 -0.81 1.63", "O -1.08 1.40 0.96", "O 0.99 -1.48 -0.93", "O -1.58 -1.14 0.62", "O -0.74 1.15 -1.57", "O -1.38 -1.35 -2.10"]}, "Bader_charges_and_volumes_in_HSE06": "Au +1.78 e and 12.0 Å³", "elastic_dipole_eV": {"HSE06": [-1.3, -3.9, 4.3, 0.9, 4.2, 6.8], "DD-r²SCAN": [-1.6, -4.2, 3.7, 1.0, 4.2, 7.0], "r²SCAN": [-0.2, -2.5, 4.2, 0.8, 4.0, 6.4], "HSEsol": [-1.9, -3.9, 2.9, 1.0, 4.2, 7.0]}, "relaxation_volume_Å3": {"HSE06": 0.2, "DD-r²SCAN": 0.0, "r²SCAN": 0.8, "HSEsol": -0.5}, "relaxation_volume_with_the_Fermi_level_at_the_conduction_band_Å3": {"HSE06": 0.3, "DD-r²SCAN": 1.2, "r²SCAN": 1.7, "HSEsol": 1.3}, "slopes_of_the_formation_energy": {"meV_per_%_of_biaxial_strain": {"(0 0 1)": {"HSE06": 106, "DD-r²SCAN": 105, "r²SCAN": 80, "HSEsol": 97}}, "meV_per_%_of_strain_under_uniaxial_stress": {"[1 0 0]": {"HSE06": 23, "DD-r²SCAN": 23, "r²SCAN": 16, "HSEsol": 27}}}}, {"charge": -1, "net_spin_μB": 0, "structure_in_HSE06": {"point_group_within_0.1_Å": "1", "in_words": "One Au has 4 O at 1.94 to 2.01 Å, and lies 0.78 Å from a site of Hf, which in the perfect crystal has 7 neighbours at a mean 2.15 Å.", "nearest_atoms_Å": ["Au 0.00 0.00 0.00", "O -0.85 1.74 -0.07", "O -1.47 -0.94 -0.90", "O 1.00 -1.55 0.71", "O 1.41 1.06 0.96"]}, "Bader_charges_and_volumes_in_HSE06": "Au +1.29 e and 15.3 Å³", "elastic_dipole_eV": {"HSE06": [7.1, 11.4, 3.2, -1.7, -2.0, -2.9], "DD-r²SCAN": [6.6, 10.9, 3.1, -1.6, -1.7, -3.0], "r²SCAN": [6.9, 10.9, 3.2, -1.6, -1.5, -2.9], "HSEsol": [6.8, 10.0, 3.8, -1.6, -1.8, -2.9]}, "relaxation_volume_Å3": {"HSE06": 4.7, "DD-r²SCAN": 4.3, "r²SCAN": 4.6, "HSEsol": 4.8}, "relaxation_volume_with_the_Fermi_level_at_the_conduction_band_Å3": {"HSE06": 4.7, "DD-r²SCAN": 3.0, "r²SCAN": 3.7, "HSEsol": 3.0}, "slopes_of_the_formation_energy": {"meV_per_%_of_biaxial_strain": {"(0 0 1)": {"HSE06": -162, "DD-r²SCAN": -150, "r²SCAN": -152, "HSEsol": -136}}, "meV_per_%_of_strain_under_uniaxial_stress": {"[1 0 0]": {"HSE06": -32, "DD-r²SCAN": -29, "r²SCAN": -31, "HSEsol": -34}}}}], "levels": [{"transition": "(+2/+1)", "above_the_valence_band_eV": {"HSE06": 0.26, "DD-r²SCAN": 0.73, "HSEsol": 0.21}, "growth_of_its_distance_from_the_valence_band_meV_per_GPa": {"HSE06": -3, "DD-r²SCAN": 4, "HSEsol": 12}, "growth_of_its_distance_from_the_conduction_band_meV_per_GPa": {"HSE06": 4, "DD-r²SCAN": 3, "HSEsol": 0}}, {"transition": "(+1/-1)", "above_the_valence_band_eV": {"HSE06": 1.39, "DD-r²SCAN": 1.78, "r²SCAN": 0.82, "HSEsol": 1.46}, "growth_of_its_distance_from_the_valence_band_meV_per_GPa": {"HSE06": 14, "DD-r²SCAN": 13, "r²SCAN": 12, "HSEsol": 17}, "growth_of_its_distance_from_the_conduction_band_meV_per_GPa": {"HSE06": -14, "DD-r²SCAN": -6, "r²SCAN": -6, "HSEsol": -5}}], "agreement_of_the_methods": "Each of the defect's volumes and slopes has 3 to 4 methods. Of the 15 that aren't close to zero, they differ on the sign of 3 (the volume of the charge +2, the volume of the charge +1 and the shift of (+2/+1) from the valence band), and their range is a median 37% of the largest size. They differ on the order of the charges' volumes.", "series_in_HSE06": {"hydrostatic_pressure": {"volume_change_%": [-1.5, 0.0, 1.5], "pressure_GPa": [3.05, 0.0, -3.16], "band_gap_eV": [5.732, 5.718, 5.723], "charge_+2": {"change_in_formation_energy_meV": [-4, 0, -40], "the_same_at_the_conduction_band_meV": [24, 0, -31], "mean_distance_from_Au_to_its_6_nearest_O_Å": [1.996, 2.001, 2.007]}, "charge_+1": {"change_in_formation_energy_meV": [2, 0, -14], "the_same_at_the_conduction_band_meV": [15, 0, -9], "mean_distance_from_Au_to_its_6_nearest_O_Å": [2.002, 2.008, 2.015]}, "charge_-1": {"change_in_formation_energy_meV": [88, 0, -97], "mean_distance_from_Au_to_its_4_nearest_O_Å": [1.968, 1.972, 1.977]}, "(+2/+1)_above_the_valence_band_eV": [0.262, 0.256, 0.283], "(+1/-1)_above_the_valence_band_eV": [1.429, 1.386, 1.344]}, "biaxial_strain_on_(0 0 1)": {"strain_%": [-2.0, -1.0, 0.0, 1.0, 2.0], "stress_GPa": [-8.91, -4.41, 0.0, 4.24, 8.28], "volume_change_per_unit_strain": 1.08, "band_gap_eV": [5.882, 5.782, 5.718, 5.67, 5.63], "rise_of_the_valence_top_beyond_its_mean_slope_meV": [-37, -8, 0, -7, -28], "charge_+2": {"change_in_formation_energy_meV": [-283, -114, 0, 64, 77], "the_same_at_the_conduction_band_meV": [45, 13, 0, -33, -99], "mean_distance_from_Au_to_its_6_nearest_O_Å": [1.984, 1.993, 2.001, 2.009, 2.017]}, "charge_+1": {"change_in_formation_energy_meV": [-273, -120, 0, 89, 149], "the_same_at_the_conduction_band_meV": [-109, -56, 0, 41, 60], "mean_distance_from_Au_to_its_6_nearest_O_Å": [1.991, 2.0, 2.008, 2.016, 2.024]}, "charge_-1": {"change_in_formation_energy_meV": [373, 172, 0, -154, -295], "mean_distance_from_Au_to_its_4_nearest_O_Å": [1.957, 1.965, 1.972, 1.98, 1.988]}, "(+2/+1)_above_the_valence_band_eV": [0.266, 0.25, 0.256, 0.281, 0.327], "(+1/-1)_above_the_valence_band_eV": [1.709, 1.532, 1.386, 1.264, 1.164]}, "uniaxial_stress_along_[1 0 0]": {"strain_%": [-1.0, 0.0, 1.0], "stress_GPa": [-2.48, 0.0, 2.59], "volume_change_per_unit_strain": 0.49, "band_gap_eV": [5.737, 5.718, 5.7], "charge_+2": {"change_in_formation_energy_meV": [-67, 0, 56], "the_same_at_the_conduction_band_meV": [-29, 0, 19], "mean_distance_from_Au_to_its_6_nearest_O_Å": [1.999, 2.001, 2.003]}, "charge_+1": {"change_in_formation_energy_meV": [-22, 0, 20], "the_same_at_the_conduction_band_meV": [-3, 0, 2], "mean_distance_from_Au_to_its_6_nearest_O_Å": [2.006, 2.008, 2.01]}, "charge_-1": {"change_in_formation_energy_meV": [26, 0, -38], "mean_distance_from_Au_to_its_4_nearest_O_Å": [1.971, 1.972, 1.974]}, "(+2/+1)_above_the_valence_band_eV": [0.301, 0.256, 0.22], "(+1/-1)_above_the_valence_band_eV": [1.41, 1.386, 1.357]}}, "run_times": ["HSE06 relaxation and search for lower states of the perfect supercell, in the DFT code (144 atoms): 42 s on one H200.", "HSE06 relaxation and search for lower states, in the DFT code, 3 runs (144 atoms): 39 to 54 s each on one H200.", "HSE06 relaxations and searches for lower states under strain of the perfect supercell, in the DFT code, 2 runs (144 atoms): 76 to 92 s each on one H200.", "HSE06 relaxations and searches for lower states under strain of the perfect supercell, in the DFT code (144 atoms): 138 s on one H100.", "HSE06 relaxations and searches for lower states under strain, in the DFT code, 3 runs (144 atoms): 254 to 265 s each on one H200.", "DD-r²SCAN relaxation and search for lower states of the perfect supercell, in the DFT code (144 atoms): 56 s on one H200.", "DD-r²SCAN relaxation and search for lower states, in the DFT code, 3 runs (144 atoms): 55 to 60 s each on one H200.", "r²SCAN relaxation and search for lower states of the perfect supercell, in the DFT code (144 atoms): 178 s on 16 vCPUs (AMD EPYC).", "r²SCAN relaxation and search for lower states, in the DFT code, 3 runs (144 atoms): 188 to 675 s each on 16 vCPUs (AMD EPYC, Intel Xeon).", "HSEsol relaxation and search for lower states of the perfect supercell, in the DFT code (144 atoms): 58 s on one H100.", "HSEsol relaxation and search for lower states, in the DFT code, 3 runs (144 atoms): 54 to 55 s each on one H200."]}